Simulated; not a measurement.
{"formula": "Ag5Si2Te7", "space_group": "C2", "property": "plasma frequency and Fermi velocity", "method": {"name": "r²SCAN+rVV10", "program": "The DFT code and BoltzTraP2 26.3.1", "known_error": "In our tests on 28 metals, its plasma frequencies missed the measured ones by 13% in the median and were mostly too high, most of all in the magnets Fe and FeSn, at 1.7 and 2.6 times the measured."}, "notes": ["BoltzTraP2 interpolated the bands from 396 irreducible k-points. The sums over the Fermi surface are at 300 K, without spin–orbit coupling. The plasma frequency is Drude's, unscreened. All electrons are taken to have one mean free path λ, which isn't calculated. Correlations that make electrons heavier are left out."], "caution": "The crystal's structure or ground state is in some doubt; see the notes after the results.", "structure": {"cell": {"a": 13.633, "b": 6.447, "c": 9.642, "beta": 99.91}, "sites": [["Ag", "2a", 0, 0, 0], ["Ag", "4c", 0.1388, 0.0268, 0.4435], ["Ag", "4c", 0.2072, 0.514, 0.1411], ["Si", "4c", 0.0739, 0.5014, 0.7144], ["Te", "2b", 0, 0.734, 0.5], ["Te", "4c", 0.0608, 0.2747, 0.2201], ["Te", "4c", 0.1413, 0.7517, 0.9075], ["Te", "4c", 0.2162, 0.2948, 0.6525]], "relaxed_in": "r²SCAN+rVV10", "starting_structure": "a guess, made by putting other elements into a known structure and scaling its cell"}, "values": {"plasma_frequency_eV": 1.45, "rms_fermi_velocity_1e5_m_per_s": 2.31, "resistivity_times_mean_free_path_1e-16_ohm_m2": 59.5, "lowest_plasma_frequency_eV": 1.07, "highest_plasma_frequency_eV": 1.64, "resistivity_times_mean_free_path_along_best_axis_1e-16_ohm_m2": 43.5, "resistivity_times_mean_free_path_along_worst_axis_1e-16_ohm_m2": 101}, "ground_state": {"method": "r²SCAN+rVV10", "program": "dft", "energy_above_hull_meV_per_atom": 19, "magnetic_order": "none"}, "notes_on_the_results": {"notes": ["The plasma frequency is 1.64 eV along b, 1.57 at 22° from [101] and 1.07 at 3° from [10−1], with a root mean square of 1.45. On their own k-mesh, these sums have 0.45 states per eV and atom at the Fermi level.", "The resistivity times λ is 43.5 × 10⁻¹⁶ Ω m² along b, 57.3 at 20° from [101] and 101 along [10−1], with a harmonic mean of 59.5.", "The remaining notes are on the crystal's structure and ground state.", "The crystal's relaxation moved far from the starting structure."]}, "run_times": {"this_property": ["r²SCAN+rVV10 single point with band energies, 5 runs (14 atoms, 108 k-points): from 30 s (bands at 58 k-points) to 2.4 min (bands at 320 k-points) on 16 vCPUs (Intel Xeon), summing to 7.5 min.", "BoltzTraP2, band interpolation and Boltzmann transport, 3 runs (14 atoms, 3 bands): from 2 s (58 irreducible k-points) to 2 s (396 irreducible k-points) on 4 vCPUs (AMD EPYC), summing to 6 s.", "Together these used 2.0 vCPU-hours."]}}